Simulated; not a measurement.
{"reaction": "Rh(hfac)(CO)2 + N2H4 → Rh(NH2NH)(CO)2 + Hhfac", "what": "Protolysis in the gas: the NH2NH of N2H4 takes the place of hfac on Rh, and that leaves with its H.", "abbreviations": {"Hhfac": "hexafluoroacetylacetone (enol), C5H2O2F6", "hfac": "hexafluoroacetylacetonate, C5HO2F6"}, "about": "One reaction of two uncharged molecules in the gas. The first is a precursor for atomic layer or chemical vapour deposition, a fragment of one or the product of its earlier exchanges, and the other a co-reactant, etchant, by-product or radical that it may meet. Such reactions run where doses overlap, and are only analogues of those on a surface. The reaction was listed by rule, so the same pair may react faster in another way, and its molecules may never have been made. Each is taken as a monomer, though some, such as BH3 and many of Al's, dimerise. Formulas show which atoms are joined, and no multiple bonds.", "method": {"program": "PySCF 2.15.1, in Gaussian basis sets with density fitting. Elements beyond Kr have scalar-relativistic core potentials, and lighter ones no relativity.", "search": "The learned potential OrbMol-v2 searched each molecule's shapes, conformers and spins. It sought the path from random guesses with the bonds half made, and by drawing the free molecules together, and followed each saddle down on both sides. Isomers of one complex are taken to interconvert freely.", "structures": "The lowest few forms of each molecule and the lowest path's saddles were relaxed in ωB97X-D3(BJ), in def2-TZVP with def2-SVP on C and H. So were that path's intermediates, and the reactants' complex and the deepest one where the potential binds them by over 34 kJ/mol, in one whole spin. That functional also gave the harmonic vibrations (by finite differences), the dipoles, the Mayer bond orders and the Hirshfeld charges, whose free atoms are spherical, spin-restricted Hartree–Fock ones.", "energies": "Single points on those structures in def2-TZVPD, with no counterpoise correction. ωB97M-V is the main method, and each molecule has the spin that is lowest in it. Open shells are unrestricted, and so is a singlet saddle, pair's complex or molecule with a partly filled d shell, where ωB97X-D3(BJ) finds that lower. Those states were tested for stability only in that functional, from which the others start. The d⁰ molecules of Cr, Ru and Os were tested too, unless a doubt says otherwise, but are taken as open shells only where all four functionals prefer that by 8 kJ/mol or more, since exact exchange favours it. Other singlet molecules are restricted and untested. r²SCAN has no exact exchange, and usually puts barriers too low. Spin–orbit coupling is left out, but for the levels of free O, OH and halogen atoms, which are from separate first-order PBE0 runs in our DFT code.", "thermal_terms": "Ideal gases at 1 bar, of rigid rotors with unscaled harmonic vibrations, each in one conformer. The entropy of modes under about 100 cm⁻¹ is damped by Grimme's formula. All the methods share these terms."}, "known_errors": ["Against measurements on small molecules, ωB97M-V missed three of our five marks. Its reaction enthalpies are off by 7 kJ/mol on average (8%) in 27 cases with no transition metal, which passed, and by 20 (24%) in 14 with one, which missed. Its 16 rates of abstraction are off threefold on average, which passed. Its 12 other rates are off twentyfold, and their changes between like cases by 106%, which missed. The worst are its only two of transition metals: Ti(NMe2)4 with NH3 is ten million times too slow, for no known reason, and Fe(CO)4 with H2, which changes spin, 20,000 times too fast. Its 20 activation energies are off by 7 kJ/mol (42%), which missed. In that order CCSD(T), which lacks that Ti case, is off by 6%, 16%, elevenfold, eightfold and 21%. Four more cases have no calculated rate. Nearly all the rates are of silanes and germanes, and none is of Mo, W, Ru, Rh or Ir, nor of an exchange between centres, a silylation, an addition to an oxo or a transfer of O.", "In 47 random cases with a rate, most of them small, a separate search from other random starts gave one over ten times higher in 1 (2%), by 300,000 times, and over ten times lower in 2.", "DFT refines only the potential's lowest saddle for a stage, unless that fails. "], "molecules": {"Rh(hfac)(CO)2": {"spin": "singlet", "reacting_bonds": ["Rh–O 2.05 Å, order 0.37; summed over that group's 2 donor atoms, 0.74"], "charges_e": ["Rh +0.25"], "dipole_D": 1.22, "symmetry_number": 2}, "N2H4": {"spin": "singlet", "reacting_bonds": ["H–N 1.02 Å, order 0.99"], "dipole_D": 2.04, "symmetry_number": 2}, "Rh(NH2NH)(CO)2": {"spin": "singlet", "reacting_bonds": ["Rh–N 2.01 Å, order 0.72; summed over that group's 2 donor atoms, 1.17"], "charges_e": ["Rh +0.15"], "dipole_D": 3.92, "symmetry_number": 1}, "Hhfac": {"spin": "singlet", "reacting_bonds": ["H–O 0.99 Å, order 0.88"], "dipole_D": 0.63, "symmetry_number": 1}}, "reaction_enthalpy_at_298_K_kJ_mol": {"ωB97M-V": 81.2, "PW6B95-D3(BJ)": 75.1, "PBE0-D3(BJ)": 68.4, "r²SCAN-D4": 66.3, "range": "14.9 kJ/mol, 20% of their mean size", "signs": "agree"}, "of_which_zero_point_kJ_mol": 1.5, "reaction_entropy_at_298_K_J_mol_K": 30.3, "ωB97M-V_reaction_free_energy_at_1_bar_kJ_mol": {"100 °C": 69.4, "200 °C": 65.6, "300 °C": 61.8, "400 °C": 57.9}, "paths": [{"whole_spin": "singlet", "tries": 224, "path": "The lowest found, which DFT didn't confirm whole, so it has no rate. A lower one may exist.", "stages": [{"saddle_between": "the reactants' complex and an intermediate that of the reacting bonds has only the old H–N and the new Rh–N, by descents on the potential, whose saddle is like this one", "imaginary_mode_cm-1": "67i", "enthalpy_over_the_free_reactants_at_298_K_kJ_mol": {"ωB97M-V": 21.6, "PW6B95-D3(BJ)": 20.9, "PBE0-D3(BJ)": 16.1, "r²SCAN-D4": 10.0, "range": "11.6 kJ/mol, 68% of their mean size", "signs": "agree"}, "of_which_zero_point_kJ_mol": 4.5, "entropy_at_298_K_J_mol_K": -169.0, "parting": ["Rh–O 2.39 Å, order 0.16", "H–N 1.05 Å, order 0.87"], "forming": ["Rh–N 2.04 Å, order 0.48; summed over that group's 2 donor atoms, 0.76", "H–O 1.64 Å, order 0.16"], "charge_on_the_first_reactants_atoms_e": -0.33, "structure_Å": "Rh 0.00 0.00 0.00; C 0.16 0.01 1.83; O 0.28 -0.01 2.97; C -1.37 1.29 0.11; O -2.20 2.07 0.14; O 1.15 0.91 -1.89; C 2.03 1.80 -1.94; C 3.41 1.65 -2.01; H 4.04 2.53 -2.13; C 4.04 0.38 -1.95; O 3.54 -0.74 -1.74; C 5.57 0.33 -2.19; F 6.14 1.54 -2.35; F 5.84 -0.39 -3.29; F 6.19 -0.27 -1.15; C 1.45 3.24 -1.94; F 0.79 3.47 -0.79; F 0.57 3.40 -2.95; F 2.39 4.20 -2.07; N 0.23 -1.53 -1.65; H 0.63 -1.17 -2.51; H -0.21 -2.43 -1.76; N 1.22 -1.51 -0.62; H 2.14 -1.19 -1.02; H 1.30 -2.41 -0.16"}, {"no_saddle_in_DFT": "The potential has one between an intermediate and the products' complex. DFT converged no saddle from it.", "electronic_energy_of_the_potentials_saddle_over_the_free_reactants_kJ_mol": {"ωB97M-V": 28.6, "PW6B95-D3(BJ)": 24.4, "PBE0-D3(BJ)": 11.8, "r²SCAN-D4": 14.5, "range": "16.8 kJ/mol, 85% of their mean size", "signs": "agree"}}], "lowest_complexes_found": [{"what": "the reactants' complex", "enthalpy_over_the_free_reactants_at_298_K_kJ_mol": {"ωB97M-V": -34.0, "PW6B95-D3(BJ)": -27.4, "PBE0-D3(BJ)": -31.0, "r²SCAN-D4": -33.7, "range": "6.6 kJ/mol, 21% of their mean size", "signs": "agree"}, "entropy_at_298_K_J_mol_K": -150.5, "parting": ["Rh–O 2.08 Å, order 0.32; summed over that group's 2 donor atoms, 0.40", "H–N 1.02 Å, order 0.99"], "forming": ["Rh–N 2.12 Å, order 0.46; summed over that group's 2 donor atoms, 0.48", "H–O 2.14 Å, order 0.00"], "charge_on_the_first_reactants_atoms_e": -0.23}, {"what": "an intermediate that of the reacting bonds has only the old H–N and the new Rh–N", "enthalpy_over_the_free_reactants_at_298_K_kJ_mol": {"ωB97M-V": 12.7, "PW6B95-D3(BJ)": 10.0, "PBE0-D3(BJ)": 0.1, "r²SCAN-D4": 4.9, "range": "12.6 kJ/mol, of values near zero", "signs": "too near zero to tell"}, "entropy_at_298_K_J_mol_K": -146.1, "parting": ["Rh–O 3.79 Å, order 0.00", "H–N 1.07 Å, order 0.84"], "forming": ["Rh–N 2.05 Å, order 0.50; summed over that group's 2 donor atoms, 0.97", "H–O 1.58 Å, order 0.20"], "charge_on_the_first_reactants_atoms_e": -0.35}]}], "run_times": ["search over shapes, conformers and spins, with the learned potential OrbMol-v2, 4 runs (6 to 19 atoms): 16 to 76 s each on 4 vCPUs (AMD EPYC, Intel Xeon).", "ωB97X-D3(BJ) relaxations and vibrations, and single points in four functionals, in PySCF (19 atoms): 2,607 s on 32 vCPUs (Intel Xeon).", "ωB97X-D3(BJ) relaxations and vibrations, and single points in four functionals, in PySCF (6 atoms): 35 s on 4 vCPUs (AMD EPYC).", "ωB97X-D3(BJ) relaxations and vibrations, and single points in four functionals, in PySCF (10 atoms): 498 s on 8 vCPUs (AMD EPYC).", "ωB97X-D3(BJ) relaxations and vibrations, and single points in four functionals, in PySCF (15 atoms): 933 s on 16 vCPUs (Intel Xeon).", "search for a reaction's path, with the learned potential OrbMol-v2, 3 runs (25 atoms): 932 to 1,418 s each on 16 vCPUs (AMD EPYC, Intel Xeon).", "ωB97X-D3(BJ) saddle search and vibrations, and single points in four functionals, in PySCF, 2 runs (25 atoms): 7,344 to 50,324 s each on 32 vCPUs (AMD EPYC).", "ωB97X-D3(BJ) relaxation of a complex, its vibrations, and single points in four functionals, in PySCF, 2 runs (25 atoms): 6,374 to 8,113 s each on 32 vCPUs (AMD EPYC, Intel Xeon)."]}